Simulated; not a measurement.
{"reaction": "NbF5 + CH3OH → Nb(CH3O)F4 + HF", "what": "Protolysis in the gas: the CH3O of CH3OH takes the place of F on Nb, and that leaves with its H.", "about": "One reaction of two uncharged molecules in the gas. The first is a precursor for atomic layer or chemical vapour deposition, a fragment of one or the product of its earlier exchanges, and the other a co-reactant, etchant, by-product or radical that it may meet. Such reactions run where doses overlap, and are only analogues of those on a surface. The reaction was listed by rule, so the same pair may react faster in another way, and its molecules may never have been made. Each is taken as a monomer, though some, such as BH3 and many of Al's, dimerise. Formulas show which atoms are joined, and no multiple bonds.", "method": {"program": "PySCF 2.15.1, in Gaussian basis sets with density fitting. Elements beyond Kr have scalar-relativistic core potentials, and lighter ones no relativity.", "search": "The learned potential OrbMol-v2 searched each molecule's shapes, conformers and spins. It sought the path from random guesses with the bonds half made, and by drawing the free molecules together, and followed each saddle down on both sides. Isomers of one complex are taken to interconvert freely.", "structures": "The lowest few forms of each molecule and the lowest path's saddles were relaxed in ωB97X-D3(BJ), in def2-TZVP with def2-SVP on C and H. So were that path's intermediates, and the reactants' complex and the deepest one where the potential binds them by over 34 kJ/mol, in one whole spin. That functional also gave the harmonic vibrations (by finite differences), the dipoles, the Mayer bond orders and the Hirshfeld charges, whose free atoms are spherical, spin-restricted Hartree–Fock ones.", "energies": "Single points on those structures in def2-TZVPD, with no counterpoise correction. ωB97M-V is the main method, and each molecule has the spin that is lowest in it. Open shells are unrestricted, and so is a singlet saddle, pair's complex or molecule with a partly filled d shell, where ωB97X-D3(BJ) finds that lower. Those states were tested for stability only in that functional, from which the others start. The d⁰ molecules of Cr, Ru and Os were tested too, unless a doubt says otherwise, but are taken as open shells only where all four functionals prefer that by 8 kJ/mol or more, since exact exchange favours it. Other singlet molecules are restricted and untested. r²SCAN has no exact exchange, and usually puts barriers too low. Spin–orbit coupling is left out, but for the levels of free O, OH and halogen atoms, which are from separate first-order PBE0 runs in our DFT code.", "CCSD(T)": "On restricted Hartree–Fock orbitals with a frozen core, in def2-TZVPP, plus MP2's change on going to def2-QZVPP. It isn't extrapolated to a complete basis. Transition metals' outer s and p shells, and the d shells of Ga to Br and In to I, are correlated in these valence bases with no counterpoise correction, which overbinds their saddles and complexes (by up to 26 kJ/mol, or 39%, in a few tests in MP2).", "thermal_terms": "Ideal gases at 1 bar, of rigid rotors with unscaled harmonic vibrations, each in one conformer. The entropy of modes under about 100 cm⁻¹ is damped by Grimme's formula. All the methods share these terms.", "rates": "Transition-state theory from the free reactants over each saddle, with Eckart's tunnelling. That is in series with their meeting, as hard spheres 5 Å across, and with the products' parting, by detailed balance with such a meeting (or for a single product, with its falling apart at kT/h). They're forward rates, in the limit of high pressure, with any complex in a steady state. An error of 10 kJ/mol changes one eightfold at 300 °C. The shared entropies' error can be tenfold too, and isn't in the spread."}, "known_errors": ["Against measurements on small molecules, ωB97M-V missed three of our five marks. Its reaction enthalpies are off by 7 kJ/mol on average (8%) in 27 cases with no transition metal, which passed, and by 20 (24%) in 14 with one, which missed. Its 16 rates of abstraction are off threefold on average, which passed. Its 12 other rates are off twentyfold, and their changes between like cases by 106%, which missed. The worst are its only two of transition metals: Ti(NMe2)4 with NH3 is ten million times too slow, for no known reason, and Fe(CO)4 with H2, which changes spin, 20,000 times too fast. Its 20 activation energies are off by 7 kJ/mol (42%), which missed. In that order CCSD(T), which lacks that Ti case, is off by 6%, 16%, elevenfold, eightfold and 21%. Four more cases have no calculated rate. Nearly all the rates are of silanes and germanes, and none is of Mo, W, Ru, Rh or Ir, nor of an exchange between centres, a silylation, an addition to an oxo or a transfer of O.", "In 47 random cases with a rate, most of them small, a separate search from other random starts gave one over ten times higher in 1 (2%), by 300,000 times, and over ten times lower in 2.", "DFT refines only the potential's lowest saddle for a stage, unless that fails. "], "molecules": {"NbF5": {"spin": "singlet", "reacting_bonds": ["Nb–F 1.87 Å, order 0.93"], "charges_e": ["Nb +1.16"], "dipole_D": 0.01, "symmetry_number": 6}, "CH3OH": {"spin": "singlet", "reacting_bonds": ["H–O 0.96 Å, order 0.98"], "dipole_D": 1.78, "symmetry_number": 1}, "Nb(CH3O)F4": {"spin": "singlet", "reacting_bonds": ["Nb–O 1.83 Å, order 1.09"], "charges_e": ["Nb +1.10"], "dipole_D": 3.66, "symmetry_number": 1}, "HF": {"spin": "singlet", "reacting_bonds": ["H–F 0.93 Å, order 0.97"], "dipole_D": 1.9, "symmetry_number": 1}}, "reaction_enthalpy_at_298_K_kJ_mol": {"ωB97M-V": 3.7, "PW6B95-D3(BJ)": 0.3, "PBE0-D3(BJ)": 2.0, "r²SCAN-D4": 7.4, "CCSD(T)": -5.2, "range": "12.6 kJ/mol, of values near zero", "signs": "differ"}, "of_which_zero_point_kJ_mol": -6.2, "reaction_entropy_at_298_K_J_mol_K": -3.9, "ωB97M-V_reaction_free_energy_at_1_bar_kJ_mol": {"100 °C": 5.6, "200 °C": 6.5, "300 °C": 7.3, "400 °C": 8.1}, "paths": [{"whole_spin": "singlet", "tries": 192, "path": "The lowest found. A lower one may exist.", "stages": [{"saddle_between": "the reactants' complex and the products' complex, by descents in DFT", "imaginary_mode_cm-1": "462i", "enthalpy_over_the_free_reactants_at_298_K_kJ_mol": {"ωB97M-V": -4.3, "PW6B95-D3(BJ)": 0.4, "PBE0-D3(BJ)": -3.3, "r²SCAN-D4": -12.3, "CCSD(T)": -10.2, "range": "12.7 kJ/mol, of values near zero", "signs": "too near zero to tell"}, "of_which_zero_point_kJ_mol": -3.1, "entropy_at_298_K_J_mol_K": -154.6, "parting": ["Nb–F 2.21 Å, order 0.40", "H–O 1.31 Å, order 0.34"], "forming": ["Nb–O 2.01 Å, order 0.70", "H–F 1.08 Å, order 0.59"], "charge_on_the_first_reactants_atoms_e": -0.07, "structure_Å": "Nb 0.00 0.00 0.00; F -1.22 0.97 1.02; F 1.05 -0.40 1.45; F 0.68 1.51 -0.81; F 1.02 -1.11 -1.11; F -1.51 0.13 -1.61; C -1.10 -2.89 -0.16; H -0.51 -3.22 0.70; H -2.07 -3.41 -0.17; H -0.55 -3.10 -1.09; O -1.36 -1.48 -0.05; H -1.77 -0.79 -1.08"}], "lowest_complexes_found": [{"what": "the reactants' complex", "enthalpy_over_the_free_reactants_at_298_K_kJ_mol": {"ωB97M-V": -95.1, "PW6B95-D3(BJ)": -88.9, "PBE0-D3(BJ)": -85.6, "r²SCAN-D4": -92.3, "range": "9.5 kJ/mol, 11% of their mean size", "signs": "agree"}, "entropy_at_298_K_J_mol_K": -145.0, "parting": ["Nb–F 1.88 Å, order 0.88", "H–O 0.97 Å, order 0.94"], "forming": ["Nb–O 2.26 Å, order 0.32", "H–F 2.32 Å, order 0.00"], "charge_on_the_first_reactants_atoms_e": -0.23}]}], "rates": {"°C": [100, 200, 300, 400], "log10_rate_constant_cm3_per_molecule_and_s": {"ωB97M-V": [-13.9, -13.9, -13.9, -13.8], "PW6B95-D3(BJ)": [-14.5, -14.4, -14.2, -14.1], "PBE0-D3(BJ)": [-14.1, -14.0, -14.0, -13.9], "r²SCAN-D4": [-12.8, -13.0, -13.1, -13.2], "CCSD(T)": [-13.1, -13.3, -13.3, -13.3], "range": [1.7, 1.4, 1.1, 0.9]}, "ωB97M-V_log10_chance_per_collision": [-4.6, -4.6, -4.6, -4.6], "ωB97M-V_limited_at_300_°C_by": "a saddle", "ωB97M-V_tunnelling_factor_at_the_highest_saddle": [1.0, 1.0, 1.0, 1.0]}, "run_times": ["search over shapes, conformers and spins, with the learned potential OrbMol-v2, 4 runs (2 to 10 atoms): 12 to 33 s each on 4 vCPUs (AMD EPYC).", "ωB97X-D3(BJ) relaxations and vibrations, and single points in four functionals, in PySCF, 2 runs (6 to 10 atoms): 133 to 656 s each on 8 vCPUs (AMD EPYC).", "ωB97X-D3(BJ) relaxations and vibrations, and single points in four functionals, in PySCF, 2 runs (2 to 6 atoms): 10 to 31 s each on 4 vCPUs (AMD EPYC).", "search for a reaction's path, with the learned potential OrbMol-v2, 2 runs (12 atoms): 276 to 297 s each on 16 vCPUs (AMD EPYC, Intel Xeon).", "ωB97X-D3(BJ) saddle search and vibrations, and single points in four functionals, in PySCF (12 atoms): 2,041 s on 8 vCPUs (AMD EPYC).", "ωB97X-D3(BJ) relaxation of a complex, its vibrations, and single points in four functionals, in PySCF (12 atoms): 990 s on 8 vCPUs (AMD EPYC).", "CCSD(T) in a triple-zeta basis, and MP2 in that and a quadruple-zeta one, in PySCF, 2 runs (10 to 12 atoms): 1,607 to 1,897 s each on 16 vCPUs (AMD EPYC, Intel Xeon).", "CCSD(T) in a triple-zeta basis, and MP2 in that and a quadruple-zeta one, in PySCF (6 atoms): 463 s on 8 vCPUs (AMD EPYC).", "CCSD(T) in a triple-zeta basis, and MP2 in that and a quadruple-zeta one, in PySCF, 2 runs (2 to 6 atoms): 4 to 21 s each on 4 vCPUs (AMD EPYC)."]}